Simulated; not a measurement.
{"series": "Adsorption of EtOH on H-ended (100) faces", "what_changes": "the semiconductor", "about": "These values are gathered from the members' own records, and the series may have further members that aren't given here. A pair of members is compared in the methods that have both. The methods disagree on it if two put it in opposite orders, each by more than any stated margin, and it's otherwise too close to tell if one is within that margin. Signs are counted likewise. A percentage is null where the mean size is within the margin. Agreement between methods doesn't show that they're right.", "quantities": [{"quantity": "adsorption energy, in eV", "methods_and_checks": ["Plane-wave PAW DFT, with one adsorbate in a periodic slab's cell. A learned potential proposed the poses, r²SCAN+rVV10 relaxed the best, and the other functionals took its lowest structure, which they relaxed again on metals and left as it was elsewhere, so another form may be lower in them. Each value is for the lowest structure found in which the adsorbate stays whole, counted from the clean slab and the free adsorbate, and is negative for binding. A member that reacted in every start, or in effect in its lowest structure, is missing. Reactions weren't searched for and no barrier was calculated, so a member with no remark on a lower product may be only metastable too. Members can also differ in their cell, as each one's coverage shows, and unlike surfaces in their slab's thickness and in how fully they're ended."], "members": [{"member": "diamond(100)-(2×1), with one H on each dimer atom", "note": "1.0 per nm²; no bond to the surface; its class is unchecked against measurements", "r²SCAN+rVV10": -0.28, "rev-vdW-DF2": -0.24, "RPBE-D3": -0.27, "HSE06-D3": -0.26, "ωB97M-V": -0.32}, {"member": "Si(100)-(2×1), with one H on each dimer atom", "note": "0.8 per nm²; no bond to the surface; its class is unchecked against measurements", "r²SCAN+rVV10": -0.33, "rev-vdW-DF2": -0.3, "RPBE-D3": -0.26, "HSE06-D3": -0.33, "ωB97M-V": -0.39}, {"member": "Si₀.₅Ge₀.₅(100)-(2×1), with one H on each dimer atom", "note": "0.8 per nm²; no bond to the surface; its class is unchecked against measurements", "r²SCAN+rVV10": -0.35, "rev-vdW-DF2": -0.31, "RPBE-D3": -0.29, "HSE06-D3": -0.35, "ωB97M-V": -0.41}, {"member": "Ge(100)-(2×1), with one H on each dimer atom", "note": "0.8 per nm²; no bond to the surface; its class is unchecked against measurements", "r²SCAN+rVV10": -0.35, "rev-vdW-DF2": -0.3, "RPBE-D3": -0.29, "HSE06-D3": -0.35, "ωB97M-V": -0.4}, {"member": "GaAs(100)-(2×2), ending in As dimers with one H each", "note": "0.8 per nm²; no bond to the surface; its class is unchecked against measurements", "r²SCAN+rVV10": -0.47, "rev-vdW-DF2": -0.4, "RPBE-D3": -0.4, "HSE06-D3": -0.49, "ωB97M-V": -0.51}, {"member": "InP(100)-(2×2), ending in P dimers with one H each", "note": "0.7 per nm²; no bond to the surface; its class is unchecked against measurements", "r²SCAN+rVV10": -0.58, "rev-vdW-DF2": -0.5, "RPBE-D3": -0.49, "HSE06-D3": -0.58, "ωB97M-V": -0.61}], "agreement": {"margin": 0.05, "all methods": {"on_each_member's_sign": {"agree": 6, "disagree": 0}, "on_each_pair's_order": {"agree": 9, "disagree": 0, "too_close_to_tell": 6}}, "rev-vdW-DF2 against r²SCAN+rVV10": {"on_each_member's_sign": {"agree": 6, "disagree": 0}, "on_each_pair's_order": {"agree": 11, "disagree": 0, "too_close_to_tell": 4}, "mean_difference": 0.0517, "mean_absolute_difference_as_percent_of_the_mean_size": 13.1, "mean_absolute_difference_in_changes_between_members_as_percent_of_their_mean_size": 18.2}, "RPBE-D3 against r²SCAN+rVV10": {"on_each_member's_sign": {"agree": 6, "disagree": 0}, "on_each_pair's_order": {"agree": 9, "disagree": 0, "too_close_to_tell": 6}, "mean_difference": 0.06, "mean_absolute_difference_as_percent_of_the_mean_size": 15.3, "mean_absolute_difference_in_changes_between_members_as_percent_of_their_mean_size": 22.9}, "HSE06-D3 against r²SCAN+rVV10": {"on_each_member's_sign": {"agree": 6, "disagree": 0}, "on_each_pair's_order": {"agree": 11, "disagree": 0, "too_close_to_tell": 4}, "mean_difference": 0.0, "mean_absolute_difference_as_percent_of_the_mean_size": 1.7, "mean_absolute_difference_in_changes_between_members_as_percent_of_their_mean_size": 10.4}, "ωB97M-V against r²SCAN+rVV10": {"on_each_member's_sign": {"agree": 6, "disagree": 0}, "on_each_pair's_order": {"agree": 11, "disagree": 0, "too_close_to_tell": 4}, "mean_difference": -0.0467, "mean_absolute_difference_as_percent_of_the_mean_size": 11.9, "mean_absolute_difference_in_changes_between_members_as_percent_of_their_mean_size": 11.5}}}]}